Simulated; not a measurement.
{"formula": "La4MnZn", "space_group": "C2/m", "property": "magnetic ground state among collinear orders", "method": {"name": "r²SCAN", "program": "dft", "known_error": "On metals of V to Ni other than oxides and halides in our tests, it told rightly whether a magnet has a net moment or is an antiferromagnet in 82 of 96, made strong magnets' net moments 14% too large on average, and gave moments to 13 of 22 that have no magnetic order. Its competing phases and elements may have used any of our builds. Put on one zero, their energies agreed within 0.13 meV per atom in nine of ten, but about one magnetic run in fifty ended in another state."}, "notes": ["The moments are spins alone, and a site's is that within a sphere whose radius is about 0.4 of its atom's shortest bond.", "Plain r²SCAN's moments in the antiferromagnetic metals that we tested were about right where the measured ones are large, but 1 to 2 μB too high where those are about 2 μB or less. Plain r²SCAN also gives moments, small or large, to many metals that have no magnetic order."], "values": {"magnetic_order": "antiferromagnetic", "kind_of_order_is_decided_in_this_method": true, "net_moment_μB_per_formula_unit": 0.0, "site_moments_μB": {"Mn": [3.98, -3.98]}, "list_of_orders": [{"order": "spins opposed in all of the Mn–Mn pairs at 2.55 Å, all at 2.66 Å, all at 8.59 Å and none at 8.89 Å", "energy_meV_per_magnetic_atom": -82}, {"order": "the ground state's order (spins opposed in all of the Mn–Mn pairs at 2.55 Å, all at 2.66 Å, all at 8.59 Å and all at 8.89 Å)", "energy_meV_per_magnetic_atom": -82}, {"order": "spins opposed in all of the Mn–Mn pairs at 2.55 Å, all at 2.66 Å, none at 8.59 Å and none at 8.89 Å", "energy_meV_per_magnetic_atom": -73}, {"order": "spins opposed in all of the Mn–Mn pairs at 2.55 Å, all at 2.66 Å, none at 8.59 Å and all at 8.89 Å", "energy_meV_per_magnetic_atom": -68}, {"order": "parallel spins", "energy_meV_per_magnetic_atom": 0}]}, "structure": {"cell": {"a": 17.776, "b": 5.214, "c": 8.591, "beta": 114.64}, "sites": [["La", "4i", 0.0533, 0, 0.7143], ["La", "4i", 0.185, 0, 0.2661], ["La", "4i", 0.328, 0, 0.0328], ["La", "4i", 0.4048, 0, 0.5739], ["Mn", "4g", 0, 0.2552, 0], ["Zn", "4i", 0.2051, 0, 0.6447]], "relaxed_in": "r²SCAN", "starting_structure": "a guess, made by putting other elements into a known structure and scaling its cell"}, "ground_state": {"method": "r²SCAN", "program": "dft", "energy_above_hull_meV_per_atom": null}, "notes_on_the_results": {"notes": ["By their coarse meshes of k-points, the list's energies can be several meV off. The list's structure is the one to which the ground state's order relaxed, which favours that order. Once they have relaxed too, others can lie far closer to it.", "The crystal's relaxation began in space group C2/c with 12 atoms in the primitive cell, and didn't keep that symmetry.", "Spins are opposed in all of the Mn–Mn pairs at 2.55 Å and in all at 2.66 Å.", "This is the lowest state found from 29 collinear starts. The list's distances and energies, per Mn, are from rougher runs with fewer k-points, on one structure close to the final one. With the two compared states relaxed and with the full k-points, this state lies 58 meV per Mn below parallel spins. The order that is lowest in the list has no final run to set against this one, so the pattern of the opposed spins is in doubt. The list leaves out further states.", "Parallel spins end 93 meV per Mn lower from a later start than from their first one, which may come from another structure, other moments or another filling of the orbitals."]}}